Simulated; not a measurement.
{"formula": "Rb6PaO6", "space_group": "R-3", "property": "orbital make-up of the electronic states", "method": {"name": "r²SCAN, with Löwdin's projections of the states", "program": "our DFT code", "known_error": "In our tests on 61 crystals, our DFT code and VASP agreed within 0.05 eV on a centre and 1 point on a share nine times in ten, but another choice of orbitals often changes a share by 10 to 60% of itself, and typically moves a centre by 0.1 eV, or by 0.3 for an early metal's d and 0.7 for a metal's p."}, "notes": ["Our DFT code projects the states on free atoms' orbitals, made orthogonal by Löwdin's method, and our own script averages over energy, so counts and shares are approximate.", "A shell's centre is the mean energy of the middle 80% of its filled states, over all its element's atoms, and its marks are the means around their 10% and 90% points. Its count includes its share of the bonds, so a formally empty shell has one too.", "What a shell has below the lowest energy that is counted, as in the 2s bands of N, O and F, is left out, so its count can be short.", "Energies are from the Fermi level, and states are counted down to −12 eV, or −17 for Rb 4p. A shell may have gaps between its marks, so its centre is a mean and needn't be a level. Weight in a distant band can pull a mark far out, and the centre too.", "In reality the 5f states of Pa are much changed by spin–orbit coupling and by correlation, which are left out, so their figures are only a rough guide.", "Densities of states are of both spins, and are converged to about 5%, except beside narrow peaks and in dips. Those at the Fermi level are averaged over about 0.1 eV, so beside a steep edge they take in its tail.", "The empty d shell of Rb isn't projected on, though those of Ca, Sr and Ba are. So the other atoms' figures take in part of that weight, and can read up to about a fifth higher than they would beside one of those three.", "The rest of the states lies in shells that aren't named, such as most elements' outer s, or in no orbital, as between the atoms. Most metals' empty p shells aren't projected on, so their neighbours' counts and shares take in part of that weight.", "The d shell of Pa is wide enough to take in part of the neighbours' states, so its weight in the filled states and at the Fermi level can be too high.", "These states are calculated without spin–orbit coupling, which would split Rb 4p.", "The remaining notes are on the crystal's structure and ground state.", "Few compounds of Pa have been made, so a missing competing phase is likelier than usual.", "Without a U, r²SCAN can turn an insulating oxide or halide with moments into a metal.", "r²SCAN can give a metal moments that are too large, or that the real one lacks, and can choose the wrong order."], "caution": "The crystal's structure or ground state is in some doubt; see the notes after the results.", "structure": {"cell": {"a": 10.595, "c": 8.873}, "sites": [["Rb", "18f", 0.0459, 0.2553, 0.6651], ["Pa", "3a", 0, 0, 0], ["O", "18f", 0.0357, 0.1842, 0.1403]], "relaxed_in": "r²SCAN", "starting_structure": "a guess, made by putting other elements into another crystal's structure, and relaxing or resizing it with learned potentials"}, "values": {"filled_shells": {"Rb 4p": {"electrons_per_atom": 5.9, "centre_eV": -10.44, "lower_mark_eV": -11.0, "upper_mark_eV": -10.1}, "Pa 6d": {"electrons_per_atom": 1.8, "centre_eV": -2.12, "lower_mark_eV": -3.9, "upper_mark_eV": -1.8}, "Pa 5f": {"electrons_per_atom": 1.6, "centre_eV": -1.14, "lower_mark_eV": -1.5, "upper_mark_eV": -0.4}, "O 2p": {"electrons_per_atom": 5.0, "centre_eV": -1.21, "lower_mark_eV": -2.3, "upper_mark_eV": -0.3}}, "states_at_the_fermi_level_per_eV_per_atom": 0.76, "mean_states_per_eV_per_atom_in_ranges_from_the_fermi_level": {"−1.5 to 0 eV": 1.16, "−0.3 to 0 eV": 0.58, "0 to 0.3 eV": 0.24, "0 to 1.5 eV": 0.049}, "shares_at_the_fermi_level_percent": {"O 2p": 83, "Pa 5f": 5, "the rest": 11}, "states_at_the_fermi_level_per_eV_per_atom_of_its_element": {"Pa 6d": 0.006, "Pa 5f": 0.5, "O 2p": 1.37}}, "ground_state": {"method": "r²SCAN", "program": "our DFT code", "energy_above_hull_meV_per_atom": 18, "magnetic_order": "ferromagnetic", "kind_of_order_is_decided_in_this_method": false}, "notes_on_the_results": {"notes": ["Within 1.5 eV of the Fermi level the density of states, per eV and atom and averaged over about 0.1 eV, is highest (1.97) at −0.45 eV. It stays above half of that from −0.62 to −0.28 eV. Within 1.5 eV of the Fermi level it is lowest (0.000) at +1.30 eV.", "The remaining notes are on the crystal's structure and ground state.", "The magnetic order is undecided, since a rougher run with opposed spins, which are slight within the atomic spheres, ended near or below parallel spins and wasn't followed up.", "The ground state's Fermi level lies about 0.1 eV below a gap of about 2.4 eV, with 1 hole between them for every 13 atoms.", "Spin–orbit coupling takes the ground state's density of states at the Fermi level from 0.76 to 0.48 per eV per atom. So large a change may come from a sharp peak, and is then unreliable."]}, "run_times": {"this_property": ["Our DFT code, r²SCAN single point with density of states (13 atoms, 6×6×6 k-mesh, 11×11×11 k-mesh for the density of states, spin-polarised): 1.8 min on 16 vCPUs (Intel Xeon)."]}}